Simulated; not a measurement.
{"formula": "IrOCl3", "space_group": "P4_2/mnm", "property": "magnetic ground state among collinear orders", "method": {"name": "r²SCAN+rVV10", "program": "dft", "known_error": "On oxides and halides that come out as metals without a U in our tests, it told rightly whether a magnet has a net moment or is an antiferromagnet in 25 of 44, and gave moments to 32 of 38 that have no magnetic order. Its competing phases and elements may have used any of our builds. Put on one zero, their energies agreed within 0.13 meV per atom in nine of ten, but about one magnetic run in fifty ended in another state."}, "notes": ["The moments are spins alone, and a site's is that within a sphere whose radius is about 0.4 of its atom's shortest bond.", "The values with spin–orbit coupling rest on a further run, with no atom moved and the spins started along c. All the others leave it out.", "Without a U, r²SCAN+rVV10 can turn an insulating oxide or halide with moments into a metal.", "r²SCAN+rVV10 can give a metal moments that are too large, or that the real one lacks, and can choose the wrong order."], "caution": "Some of these results are doubtful; see the notes after them.", "values": {"magnetic_order": "antiferromagnetic", "kind_of_order_is_decided_in_this_method": false, "net_moment_μB_per_formula_unit": 0.0, "site_moments_μB": {"Ir": [0.13, -0.13]}, "with_spin_orbit": {"sizes_of_spin_moments_μB": {"Ir": 0.04}}, "without_it_on_the_same_k_points": {"sizes_of_spin_moments_μB": {"Ir": 0.27}}, "list_of_orders": [{"order": "the ground state's order (spins opposed in all of the Ir–Ir pairs at 3.58 Å and all at 3.65 Å)", "energy_meV_per_magnetic_atom": -1.5}, {"order": "no moments", "energy_meV_per_magnetic_atom": 0}]}, "structure": {"cell": {"a": 10.489, "c": 3.657}, "sites": [["Ir", "4f", 0.1205, 0.1205, 0], ["O", "4g", 0.3831, 0.6169, 0], ["Cl", "4g", 0.1096, 0.8904, 0], ["Cl", "8i", 0.1155, 0.3386, 0]], "relaxed_in": "r²SCAN+rVV10", "starting_structure": "a guess, made by putting other elements into another crystal's structure, and relaxing or resizing it with learned potentials"}, "ground_state": {"method": "r²SCAN+rVV10", "program": "dft", "energy_above_hull_meV_per_atom": 19}, "notes_on_the_results": {"notes": ["By their coarse meshes of k-points, the list's energies can be several meV off.", "Learned potentials relaxed some other structures of this formula and put them higher, and DFT didn't calculate them, so one may still be lower.", "The magnetic order is undecided, since the lowest states are too close to rank with confidence. The values are for one of them. Spins are opposed in all of the Ir–Ir pairs at 3.58 Å and in all at 3.66 Å. The pairs that O bridges at over 140° are Ir–O–Ir at 3.66 Å (177°), all opposed.", "This is the lowest state found from eight collinear starts. The list's distances and energies, per Ir, are from rougher runs with fewer k-points, on the structure relaxed from parallel spins. With the two compared states relaxed and with the full k-points, this state lies 0.7 meV per Ir below the state without moments.", "Spin–orbit coupling takes the ground state's density of states at the Fermi level from 0.49 to 0.80 per eV per atom. So large a change may come from a sharp peak, and is then unreliable."]}}